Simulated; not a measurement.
{"material": "F-43m AlAs(110) on Amm2 KNbO₃(010)", "family": "junctions of semiconductors and insulators", "design": {"substrate": "KNbO3", "film": "AlAs", "fit": 1}, "method": "One abrupt interface between two stoichiometric slabs in vacuum, at 0 K, with the film strained to the substrate. Indices are on the axes of each space group's standard setting. Each crystal was relaxed beforehand in r²SCAN+rVV10 in VASP. The learned potential PET-MAD ranked its faces and endings, and with D3 chose the arrangement, and but for magnetic metals and some other magnets set the film's thinning and inner displacements and each slab's far face, which DFT holds as they are. r²SCAN+rVV10 in our DFT code (PAW, 480 eV, dipole correction) relaxed up to 6 Å on each side of the interface, and the same atoms of each slab alone, for up to three pairs of endings. The values are those of the pair with the highest work of separation less the cost of its two cuts, which is the potential's less what the bare slabs gain in DFT. Band edges are those of the unstrained bulk crystals in HSE06, plus any spin–orbit shift from r²SCAN in VASP, lined up by the atoms' potentials in each slab's middle, and followed to the interface along any field there.", "check_against_measurements": {"summary": "The valence offsets were compared with published measurements on 103 pairs, whatever face was measured, and the conduction offsets on 40, many of them derived from measured gaps. They were 0.91 and 0.93 eV off (root mean square). Half of the valence offsets were within 0.38 eV, but 19 missed by over 1 eV, and the worst by 3.9 eV. Sorted afterwards, those with a face that is said to be made neutral by a partly filled plane, or with a warning of a field, did no better than predicting no change, and those with a gap of over 6 eV were about 1.2 eV off. The work and the dipole are unchecked. About a fifth of the library was added after this comparison: most of its magnets, ordered alloys and semimetals, every crystal of over 24 atoms, and those with Pr, Nd or a noble gas.", "properties": {"valence offset": {"bar": "missed, with a mean error in a change of 0.92 eV, against a bar of 0.35 and 1.76 for predicting no change", "least_change_taken_as_resolved": "0.95 eV"}, "conduction offset": {"bar": "missed, with a mean error in a change of 0.70 eV, against a bar of 0.35 and 1.42 for predicting no change", "least_change_taken_as_resolved": "0.95 eV"}}}, "known_limit": "Our DFT code often warns that a k-mesh, which is shifted off Γ, lacks the crystal's symmetry. For 107 bulk crystals with that warning, the HSE06 gaps were within 0.1 eV of VASP's. Its effect on the slabs is untested.", "warnings": ["Nothing tests how far the two crystals would react in time, or whether this interface could be grown. Other faces, endings or oxygen contents can give very different values."], "caution": "Some of these results are doubtful; see the notes after them.", "substrate": {"formula": "KNbO3", "space_group": "Amm2", "lattice_lengths_A": [3.965, 5.683, 5.701], "face": "(010)", "cells_in_the_ending": 1, "outer_planes_before_relaxing": "O, KNbO at 1.4 Å, O₂ at 2.8 Å (the cut goes through a plane of O₂, and leaves it partly filled, with O)", "on_the_relaxed_bare_face": "each element's outermost atom lies at a depth of 0.0 Å for O, 0.9 Å for K and 1.4 Å for Nb", "hse06_gap_eV": 3.29, "r2scan_rvv10_gap_without_spin_orbit_coupling_eV": 2.38, "spin_orbit_coupling_included": true, "bare_ionisation_energy_eV": 7.58, "bare_electron_affinity_eV": 4.29}, "film": {"formula": "AlAs", "space_group": "F-43m", "lattice_lengths_A": [5.667, 5.667, 5.667], "face": "(110)", "cells_in_the_ending": 1, "outer_planes_before_relaxing": "AlAs, AlAs at 2.0 Å", "on_the_relaxed_bare_face": "each element's outermost atom lies at a depth of 0.0 Å for As and 0.7 Å for Al", "note": "The lattice lengths are the unstrained crystal's, and the bare levels the strained film's.", "hse06_gap_eV": 1.98, "r2scan_rvv10_gap_without_spin_orbit_coupling_eV": 1.76, "spin_orbit_coupling_included": true, "bare_ionisation_energy_eV": 5.73, "bare_electron_affinity_eV": 3.75}, "fit": "1 cell of AlAs(110) on 1 of KNbO₃(010), with [1-10] along [100], in 22.6 Å² and 53 atoms; the film is strained by +0.6% and −1.1% in the plane and +0.0% along its normal", "values": {"valence_offset_eV": 3.39, "conduction_offset_eV": 2.08, "work_of_separation_J_per_m2": 1.34, "shortest_distance_across_A": 1.83, "interface_dipole_eV": 1.54, "alignment": "a broken gap (type III), with the lower conduction edge in KNbO₃ and the higher valence edge in AlAs"}, "standard_errors": {"valence_offset_eV": 0.2, "conduction_offset_eV": 0.2, "interface_dipole_eV": 0.2}, "definitions": {"valence_offset_eV": "The film's valence edge less the substrate's.", "conduction_offset_eV": "The film's conduction edge less the substrate's.", "work_of_separation_J_per_m2": "The energy to part the interface into two relaxed slabs, with the film still strained.", "shortest_distance_across_A": "The shortest distance between an atom of the substrate and one of the film.", "interface_dipole_eV": "How far joining raises the film's levels against the substrate's, from where a common vacuum level puts them.", "standard_errors": "Rough allowances for tied endings, a field in a slab, charge in r²SCAN's bands or a semimetal's gap on the k-mesh. They aren't statistical, and leave out the method's own error."}, "search": ["the learned potential PET-MAD, with D3's dispersion, relaxed 32 placings, and has a work of separation of 1.41 J/m² for this one", "KNbO₃ ends, before relaxing and in one cell of its face, in O, KNbO at 1.4 Å, O₂ at 2.8 Å (the cut goes through a plane of O₂, and leaves it partly filled, with O)", "AlAs ends, before relaxing and in one cell of its face, in AlAs, AlAs at 2.0 Å"], "other_endings": [], "bonding": "shortest distance across 1.83 Å (Al–O, the film's atom first); contacts within 1.17 times their covalent radii and 0.7 Å of both atoms' shortest: Al–O 4.4 per nm² at 1.83 Å, As–K 4.4 per nm² at 3.17 Å", "structure": {"cell_A": [[3.965, 0.0, 0.0], [0.0, 5.701, 0.0], [0.0, 0.0, 51.2]], "symbols": "O K Nb O O O K Nb O O O K Nb O O O K Nb O O O K Nb O O O K Nb O O O K Nb O O Al As Al As Al As Al As Al As Al As Al As Al As Al As", "substrate_atoms": 35, "positions_from_the_learned_potential_A": [[1.98, 1.57, 6.82], [0.0, 0.03, 7.79], [1.98, 2.7, 8.18], [3.97, 3.1, 8.08], [1.98, 1.57, 9.61], [1.98, 4.51, 9.41], [0.0, 2.86, 10.97], [2.0, 5.6, 10.92], [3.96, 0.09, 10.95], [1.98, 4.35, 12.34], [1.98, 1.5, 12.36], [0.0, 5.68, 13.77], [1.98, 2.76, 13.77], [0.0, 2.94, 13.77], [1.98, 1.5, 15.18], [1.98, 4.35, 15.21], [0.0, 2.83, 16.61], [1.98, 5.61, 16.61], [0.0, 0.09, 16.61], [1.98, 4.35, 18.02], [1.98, 1.5, 18.05], [0.0, 5.68, 19.45], [1.98, 2.76, 19.45], [0.0, 2.94, 19.45], [1.98, 1.48, 20.88], [1.98, 4.32, 20.99], [0.01, 2.87, 22.23], [2.01, 5.66, 22.29], [3.95, 0.1, 22.32], [1.96, 4.59, 23.92], [1.98, 1.59, 23.69], [0.01, 0.22, 25.46], [2.04, 2.9, 24.96], [3.95, 3.08, 24.97], [1.94, 1.98, 26.61], [1.9, 3.09, 43.68], [3.88, 4.25, 44.38], [3.89, 5.49, 42.26], [1.9, 1.22, 42.14], [1.9, 2.67, 40.14], [3.88, 4.11, 40.18], [3.88, 5.5, 38.16], [1.9, 1.23, 38.16], [1.9, 2.65, 36.15], [3.88, 4.08, 36.15], [3.88, 5.5, 34.15], [1.9, 1.23, 34.15], [1.9, 2.65, 32.12], [3.88, 4.09, 32.17], [3.88, 5.49, 30.12], [1.9, 1.22, 30.16], [1.91, 2.78, 28.25], [3.89, 4.18, 28.13]], "relaxed_positions_A": [[1.98, 1.57, 6.82], [0.0, 0.03, 7.79], [1.98, 2.7, 8.18], [3.97, 3.1, 8.08], [1.98, 1.57, 9.61], [1.98, 4.51, 9.41], [0.0, 2.86, 10.97], [2.0, 5.6, 10.92], [3.96, 0.09, 10.95], [1.98, 4.35, 12.34], [1.98, 1.5, 12.36], [0.0, 5.68, 13.77], [1.98, 2.76, 13.77], [0.0, 2.94, 13.77], [1.98, 1.5, 15.18], [1.98, 4.35, 15.21], [0.0, 2.83, 16.61], [1.98, 5.61, 16.61], [0.0, 0.09, 16.61], [1.98, 4.35, 18.02], [1.98, 1.5, 18.05], [0.0, 5.68, 19.45], [1.98, 2.76, 19.45], [0.0, 2.94, 19.45], [1.98, 1.48, 20.87], [1.98, 4.32, 20.96], [0.02, 2.86, 22.23], [2.02, 5.65, 22.29], [3.96, 0.09, 22.3], [1.96, 4.58, 23.88], [1.98, 1.59, 23.67], [0.03, 0.2, 25.45], [2.05, 2.87, 24.97], [3.96, 3.06, 24.94], [1.94, 1.94, 26.58], [1.89, 3.1, 43.68], [3.87, 4.27, 44.37], [3.88, 5.51, 42.25], [1.89, 1.24, 42.13], [1.89, 2.69, 40.13], [3.87, 4.13, 40.18], [3.87, 5.52, 38.15], [1.89, 1.25, 38.15], [1.89, 2.67, 36.15], [3.87, 4.1, 36.15], [3.87, 5.52, 34.14], [1.89, 1.25, 34.14], [1.89, 2.66, 32.12], [3.87, 4.1, 32.15], [3.87, 5.48, 30.1], [1.88, 1.22, 30.14], [1.89, 2.74, 28.22], [3.86, 4.15, 28.09]], "largest_force_eV_per_A": 0.039}, "notes_on_the_results": {"warnings": ["The slab of KNbO₃ carries a field, by which its levels are put 0.17 eV lower at the interface than in its middle. The values are less sure for that.", "KNbO₃'s bare levels, and so the dipole, are those of its partly filled plane, and may be far from a real surface's. So may the line-up, where the crystals hardly bond.", "In r²SCAN's narrower gaps the two crystals' bands overlap, so charge that passes between them may make the offsets too small."]}, "run_times": ["structure search with the learned potential PET-MAD and D3 (53 atoms): 148 s on 16 vCPUs (AMD EPYC).", "r²SCAN+rVV10 potentials and edges of a bulk crystal in our DFT code, 2 runs (2 to 5 atoms): 4 to 8 s each on 16 vCPUs (AMD EPYC, Intel Xeon).", "HSE06 band edges of a bulk crystal in our DFT code, 2 runs (2 to 5 atoms): 6 s each on 16 vCPUs (AMD EPYC).", "r²SCAN+rVV10 relaxation of a slab in our DFT code, 3 runs (18 to 53 atoms): 21 to 64 s each on 16 vCPUs (AMD EPYC).", "r²SCAN+rVV10 single point of a slab in our DFT code, 3 runs (18 to 53 atoms): 12 to 49 s each on 16 vCPUs (Intel Xeon)."]}